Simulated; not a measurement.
{"formula": "Ag2SiSe3", "space_group": "P2_1/c", "property": "elastic stiffness", "method": {"name": "r²SCAN, from the stresses under strains of about 1% with the atoms relaxed, at 0 K", "program": "dft", "known_error": "In our tests of r²SCAN on semiconductors and insulators without moments, the bulk modulus was typically 6% from the measured one (167 crystals), and the shear modulus 4%, mostly too high (57)."}, "notes": ["The constants are the independent ones, in Voigt's notation, with x along a and y in the plane of a and b.", "The first three moduli are a polycrystal's, as Hill's means of Reuss's and Voigt's bounds, and they give the sound speeds and the Debye temperature. The hydrostatic bulk modulus is a single crystal's, in the limit of zero pressure. The minimum conductivity is Cahill's estimate of what vibrations alone would carry in the same solid fully disordered, at high temperature, and isn't the crystal's.", "An elastically stable crystal can still have unstable vibrations.", "The remaining notes are on the crystal's structure and ground state.", "r²SCAN puts Cu's and Ag's filled d levels too high, so such a compound's gap is typically 0.6 to 1.1 eV too narrow, and can close."], "values": {"bulk_modulus_GPa": 36.0, "shear_modulus_GPa": 13.8, "young_modulus_GPa": 36.7, "poisson_ratio": 0.33, "elastically_stable": true, "elastic_constants_GPa": {"C11": 53.7, "C12": 26.5, "C13": 25.0, "C22": 59.9, "C23": 29.1, "C33": 52.2, "C44": 14.5, "C55": 14.3, "C66": 12.7, "C15": 0.8, "C25": 5.4, "C35": 1.6, "C46": 1.5}, "density_g_per_cm3": 5.46, "hydrostatic_bulk_modulus_GPa": 35.7, "bulk_modulus_bounds_GPa": [35.7, 36.3], "shear_modulus_bounds_GPa": [13.6, 14.0], "universal_anisotropy_index": 0.15, "bulk_over_shear_modulus": 2.61, "young_moduli_along_x_y_z_GPa": [38.0, 38.5, 34.5], "linear_compressibilities_along_x_y_z_per_TPa": [10.2, 7.68, 10.1], "longitudinal_sound_speed_km_per_s": 3.16, "transverse_sound_speed_km_per_s": 1.59, "mean_sound_speed_km_per_s": 1.78, "debye_temperature_K": 183, "minimum_lattice_thermal_conductivity_W_per_m_K": 0.42}, "structure": {"cell": {"a": 6.865, "b": 6.967, "c": 13.838, "beta": 117.86}, "sites": [["Ag", "4e", 0.013, 0.1344, 0.3654], ["Ag", "4e", 0.266, 0.5412, 0.7605], ["Si", "4e", 0.341, 0.6551, 0.4993], ["Se", "4e", 0.0387, 0.7473, 0.8476], ["Se", "4e", 0.3448, 0.1772, 0.0239], ["Se", "4e", 0.3874, 0.6964, 0.1523]], "relaxed_in": "r²SCAN", "starting_structure": "a guess, made by putting other elements into another crystal's structure, and relaxing or resizing it with learned potentials"}, "ground_state": {"method": "r²SCAN", "program": "dft", "energy_above_hull_meV_per_atom": 18, "magnetic_order": "none"}, "notes_on_the_results": {"notes": ["The remaining notes are on the crystal's structure and ground state.", "An estimate puts this formula's other structure higher. It rests on a stored DFT result in the DFT code's r²SCAN+rVV10, shifted by a fit to the scale of the DFT code's r²SCAN. Only the shift depends on a structure that a learned potential relaxed."]}, "run_times": {"this_property": ["r²SCAN relaxation in a fixed cell for the elastic constants, 9 runs (24 atoms, 36 k-points): from 25 s (4 steps) to 59 s (5 steps) on 16 vCPUs (AMD EPYC), summing to 6.4 min."]}}